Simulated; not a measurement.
{"reaction": "RhH(PF3)4 + O → Rh(PF3)4 + OH", "what": "Abstraction in the gas: O takes H from Rh.", "about": "One reaction of two uncharged molecules in the gas. The first is a precursor for atomic layer or chemical vapour deposition, a fragment of one or the product of its earlier exchanges, and the other a co-reactant, etchant, by-product or radical that it may meet. Such reactions run where doses overlap, and are only analogues of those on a surface. The reaction was listed by rule, so the same pair may react faster in another way, and its molecules may never have been made. Each is taken as a monomer, though some, such as BH3 and many of Al's, dimerise. Formulas show which atoms are joined, and no multiple bonds.", "method": {"program": "PySCF 2.15.1, in Gaussian basis sets with density fitting. Elements beyond Kr have scalar-relativistic core potentials, and lighter ones no relativity.", "search": "The learned potential OrbMol-v2 searched each molecule's shapes, conformers and spins. It sought the path from random guesses with the bonds half made, and by drawing the free molecules together, and followed each saddle down on both sides. Isomers of one complex are taken to interconvert freely.", "structures": "The lowest few forms of each molecule and the lowest path's saddles were relaxed in ωB97X-D3(BJ), in def2-TZVP with def2-SVP on C and H. So were that path's intermediates, and the reactants' complex and the deepest one where the potential binds them by over 34 kJ/mol, in one whole spin. That functional also gave the harmonic vibrations (by finite differences), the dipoles, the Mayer bond orders and the Hirshfeld charges, whose free atoms are spherical, spin-restricted Hartree–Fock ones.", "energies": "Single points on those structures in def2-TZVPD, with no counterpoise correction. ωB97M-V is the main method, and each molecule has the spin that is lowest in it. Open shells are unrestricted, and so is a singlet saddle, pair's complex or molecule with a partly filled d shell, where ωB97X-D3(BJ) finds that lower. Those states were tested for stability only in that functional, from which the others start. The d⁰ molecules of Cr, Ru and Os were tested too, unless a doubt says otherwise, but are taken as open shells only where all four functionals prefer that by 8 kJ/mol or more, since exact exchange favours it. Other singlet molecules are restricted and untested. r²SCAN has no exact exchange, and usually puts barriers too low. Spin–orbit coupling is left out, but for the levels of free O, OH and halogen atoms, which are from separate first-order PBE0 runs in our DFT code.", "thermal_terms": "Ideal gases at 1 bar, of rigid rotors with unscaled harmonic vibrations, each in one conformer. The entropy of modes under about 100 cm⁻¹ is damped by Grimme's formula. All the methods share these terms."}, "known_errors": ["Against measurements on small molecules, ωB97M-V missed three of our five marks. Its reaction enthalpies are off by 7 kJ/mol on average (8%) in 27 cases with no transition metal, which passed, and by 20 (24%) in 14 with one, which missed. Its 16 rates of abstraction are off threefold on average, which passed. Its 12 other rates are off twentyfold, and their changes between like cases by 106%, which missed. The worst are its only two of transition metals: Ti(NMe2)4 with NH3 is ten million times too slow, for no known reason, and Fe(CO)4 with H2, which changes spin, 20,000 times too fast. Its 20 activation energies are off by 7 kJ/mol (42%), which missed. In that order CCSD(T), which lacks that Ti case, is off by 6%, 16%, elevenfold, eightfold and 21%. Four more cases have no calculated rate. Nearly all the rates are of silanes and germanes, and none is of Mo, W, Ru, Rh or Ir, nor of an exchange between centres, a silylation, an addition to an oxo or a transfer of O.", "In 47 random cases with a rate, most of them small, a separate search from other random starts gave one over ten times higher in 1 (2%), by 300,000 times, and over ten times lower in 2.", "DFT refines only the potential's lowest saddle for a stage, unless that fails. "], "molecules": {"RhH(PF3)4": {"spin": "singlet", "reacting_bonds": ["Rh–H 1.59 Å, order 0.77"], "charges_e": ["Rh -0.02"], "dipole_D": 0.47, "symmetry_number": 3}, "O": {"spin": "triplet", "dipole_D": 0.0, "symmetry_number": 1}, "Rh(PF3)4": {"spin": "doublet", "charges_e": ["Rh -0.02"], "dipole_D": 0.02, "symmetry_number": 3}, "OH": {"spin": "doublet", "reacting_bonds": ["O–H 0.98 Å, order 0.99"], "charges_e": ["O -0.17"], "dipole_D": 1.75, "symmetry_number": 1}}, "reaction_enthalpy_at_298_K_kJ_mol": {"ωB97M-V": -111.2, "PW6B95-D3(BJ)": -116.9, "PBE0-D3(BJ)": -114.0, "r²SCAN-D4": -120.6, "range": "9.4 kJ/mol, 8% of their mean size", "signs": "agree"}, "of_which_zero_point_kJ_mol": -0.6, "reaction_entropy_at_298_K_J_mol_K": 41.6, "ωB97M-V_reaction_free_energy_at_1_bar_kJ_mol": {"100 °C": -126.7, "200 °C": -130.7, "300 °C": -134.7, "400 °C": -138.6}, "paths": [{"whole_spin": "triplet", "tries": 240, "path": "None was found, which doesn't show that the reaction is slow.", "lowest_complexes_found": [{"what": "the products' complex", "enthalpy_over_the_free_reactants_at_298_K_kJ_mol": {"ωB97M-V": -120.0, "PW6B95-D3(BJ)": -130.6, "PBE0-D3(BJ)": -126.3, "r²SCAN-D4": -138.3, "range": "18.3 kJ/mol, 14% of their mean size", "signs": "agree"}, "entropy_at_298_K_J_mol_K": -67.7, "parting": ["Rh–H 3.41 Å, order 0.00"], "forming": ["O–H 0.98 Å, order 0.96"], "charge_on_the_first_reactants_atoms_e": 0.14, "spin_on_them": 1.03}]}], "run_times": ["search over shapes, conformers and spins, with the learned potential OrbMol-v2, 3 runs (2 to 18 atoms): 9 to 80 s each on 4 vCPUs (AMD EPYC, Intel Xeon).", "ωB97X-D3(BJ) relaxations and vibrations, and single points in four functionals, in PySCF, 2 runs (17 to 18 atoms): 2,967 to 9,308 s each on 32 vCPUs (AMD EPYC).", "ωB97X-D3(BJ) relaxations and vibrations, and single points in four functionals, in PySCF, 2 runs (1 to 2 atoms): 5 to 7 s each on 4 vCPUs (AMD EPYC).", "search for a reaction's path, with the learned potential OrbMol-v2, 2 runs (19 atoms): 341 to 951 s each on 16 vCPUs (AMD EPYC, Intel Xeon).", "ωB97X-D3(BJ) relaxation of a complex, its vibrations, and single points in four functionals, in PySCF (19 atoms): 23,447 s on 32 vCPUs (AMD EPYC).", "ωB97X-D3(BJ) relaxation of a complex, in PySCF (19 atoms): 16,290 s on 32 vCPUs (AMD EPYC)."]}